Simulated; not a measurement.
{"series": "Adsorption of the compounds MH3 on β-Si₃N₄(0001) with 6.0 NH₂ and 6.0 NH per nm²", "what_changes": "the central atom M", "about": "These values are gathered from the members' own records, and the series may have further members that aren't given here. A pair of members is compared in the methods that have both. The methods disagree on it if two put it in opposite orders, each by more than any stated margin, and it's otherwise too close to tell if one is within that margin. Signs are counted likewise. A percentage is null where the mean size is within the margin. Agreement between methods doesn't show that they're right.", "quantities": [{"quantity": "adsorption energy, in eV", "methods_and_checks": ["Plane-wave PAW DFT, with one adsorbate in a periodic slab's cell. A learned potential proposed the poses, r²SCAN+rVV10 relaxed the best, and the other functionals took its lowest structure, which they relaxed again on metals and left as it was elsewhere, so another form may be lower in them. Each value is for the lowest structure found in which the adsorbate stays whole, counted from the clean slab and the free adsorbate, and is negative for binding. A member that reacted in every start, or in effect in its lowest structure, is missing. Reactions weren't searched for and no barrier was calculated, so a member with no remark on a lower product may be only metastable too. Members can also differ in their cell, as each one's coverage shows, and unlike surfaces in their slab's thickness and in how fully they're ended."], "members": [{"member": "BH3", "note": "0.7 per nm²; B bonded to the surface's N at 1.63 Å; counted from the monomer, though its vapour can be largely dimers; its class is unchecked against measurements", "r²SCAN+rVV10": -1.76, "rev-vdW-DF2": -1.69, "RPBE-D3": -1.72, "HSE06-D3": -1.83, "ωB97M-V": -1.69}, {"member": "PH3", "note": "0.7 per nm²; no bond to the surface; its class is unchecked against measurements", "r²SCAN+rVV10": -0.25, "rev-vdW-DF2": -0.21, "RPBE-D3": -0.24, "HSE06-D3": -0.3, "ωB97M-V": -0.26}, {"member": "AsH3", "note": "0.7 per nm²; no bond to the surface; its class is unchecked against measurements", "r²SCAN+rVV10": -0.25, "rev-vdW-DF2": -0.21, "RPBE-D3": -0.26, "HSE06-D3": -0.33, "ωB97M-V": -0.27}], "agreement": {"margin": 0.05, "all methods": {"on_each_member's_sign": {"agree": 3, "disagree": 0}, "on_each_pair's_order": {"agree": 2, "disagree": 0, "too_close_to_tell": 1}}, "rev-vdW-DF2 against r²SCAN+rVV10": {"on_each_member's_sign": {"agree": 3, "disagree": 0}, "on_each_pair's_order": {"agree": 2, "disagree": 0, "too_close_to_tell": 1}, "mean_difference": 0.05, "mean_absolute_difference_as_percent_of_the_mean_size": 6.6, "mean_absolute_difference_in_changes_between_members_as_percent_of_their_mean_size": 2.0}, "RPBE-D3 against r²SCAN+rVV10": {"on_each_member's_sign": {"agree": 3, "disagree": 0}, "on_each_pair's_order": {"agree": 2, "disagree": 0, "too_close_to_tell": 1}, "mean_difference": 0.0133, "mean_absolute_difference_as_percent_of_the_mean_size": 2.7, "mean_absolute_difference_in_changes_between_members_as_percent_of_their_mean_size": 3.3}, "HSE06-D3 against r²SCAN+rVV10": {"on_each_member's_sign": {"agree": 3, "disagree": 0}, "on_each_pair's_order": {"agree": 2, "disagree": 0, "too_close_to_tell": 1}, "mean_difference": -0.0667, "mean_absolute_difference_as_percent_of_the_mean_size": 8.8, "mean_absolute_difference_in_changes_between_members_as_percent_of_their_mean_size": 2.0}, "ωB97M-V against r²SCAN+rVV10": {"on_each_member's_sign": {"agree": 3, "disagree": 0}, "on_each_pair's_order": {"agree": 2, "disagree": 0, "too_close_to_tell": 1}, "mean_difference": 0.0133, "mean_absolute_difference_as_percent_of_the_mean_size": 4.4, "mean_absolute_difference_in_changes_between_members_as_percent_of_their_mean_size": 6.0}}}]}